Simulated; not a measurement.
{"formula": "Sr5Au4Ge", "space_group": "P4/mmm", "property": "orbital make-up of the electronic states", "method": {"name": "r²SCAN, with Löwdin's projections of the states", "program": "our DFT code", "known_error": "In our tests on 61 crystals, our DFT code and VASP agreed within 0.05 eV on a centre and 1 point on a share nine times in ten, but another choice of orbitals often changes a share by 10 to 60% of itself, and typically moves a centre by 0.1 eV, or by 0.3 for an early metal's d and 0.7 for a metal's p."}, "notes": ["Our DFT code projects the states on free atoms' orbitals, made orthogonal by Löwdin's method, and our own script averages over energy, so counts and shares are approximate.", "A shell's centre is the mean energy of the middle 80% of its filled states, over all its element's atoms, and its marks are the means around their 10% and 90% points. Its count includes its share of the bonds, so a formally empty shell has one too.", "Energies are from the Fermi level, and states are counted down to −12 eV, or −17 for Ge 4s and Ge 4p. A shell may have gaps between its marks, so its centre is a mean and needn't be a level. Weight in a distant band can pull a mark far out, and the centre too.", "Densities of states are of both spins, and are converged to about 5%, except beside narrow peaks and in dips. Those at the Fermi level are averaged over about 0.1 eV, so beside a steep edge they take in its tail.", "The rest of the states lies in shells that aren't named, such as most elements' outer s, or in no orbital, as between the atoms. Most metals' empty p shells aren't projected on, so their neighbours' counts and shares take in part of that weight.", "The empty d shell of Sr is projected on for the shares, and not for the counts.", "The d shell of Sr is wide enough to take in part of the neighbours' states, so its weight at the Fermi level can be too high.", "These states are calculated without spin–orbit coupling, which would split Au 5d."], "structure": {"cell": {"a": 3.799, "c": 19.255}, "sites": [["Sr", "1a", 0, 0, 0], ["Sr", "2g", 0, 0, 0.1986], ["Sr", "2g", 0, 0, 0.3999], ["Au", "2h", 0.5, 0.5, 0.0977], ["Au", "2h", 0.5, 0.5, 0.2962], ["Ge", "1d", 0.5, 0.5, 0.5]], "relaxed_in": "r²SCAN", "starting_structure": "a guess, made by putting other elements into a known structure and scaling its cell"}, "values": {"filled_shells": {"Au 5d": {"electrons_per_atom": 9.9, "centre_eV": -4.58, "lower_mark_eV": -5.0, "upper_mark_eV": -4.1}, "Ge 4s": {"electrons_per_atom": 1.8, "centre_eV": -7.89, "lower_mark_eV": -8.5, "upper_mark_eV": -5.7}, "Ge 4p": {"electrons_per_atom": 3.7, "centre_eV": -1.48, "lower_mark_eV": -2.8, "upper_mark_eV": -0.5}}, "states_at_the_fermi_level_per_eV_per_atom": 0.59, "mean_states_per_eV_per_atom_in_ranges_from_the_fermi_level": {"−1.5 to 0 eV": 0.39, "−0.3 to 0 eV": 0.58, "0 to 0.3 eV": 0.59, "0 to 1.5 eV": 0.57}, "shares_at_the_fermi_level_percent": {"Sr 4d": 59, "Ge 4p": 8, "Au 5d": 3, "Ge 4s": 1, "the rest": 30}, "states_at_the_fermi_level_per_eV_per_atom_of_its_element": {"Sr 4d": 0.7, "Au 5d": 0.044, "Ge 4s": 0.031, "Ge 4p": 0.46}}, "ground_state": {"method": "r²SCAN", "program": "our DFT code", "energy_above_hull_meV_per_atom": 82, "magnetic_order": "none"}, "notes_on_the_results": {"notes": ["Within 1.5 eV of the Fermi level the density of states, per eV and atom and averaged over about 0.1 eV, is highest (0.61) at +0.30 eV. Within 1.5 eV of the Fermi level it is lowest (0.17) at −1.40 eV."]}, "run_times": {"this_property": ["Our DFT code, r²SCAN single point with density of states, 2 runs (10 atoms, 243 k-points, 1,156-point k-mesh for the density of states): 22 to 25 s each on 16 vCPUs (AMD EPYC).", "Of these, the runs added for the analysis of the shells (methods run: r²SCAN) used 5.9 vCPU-minutes.", "Of these, the runs added for the analysis of the Fermi level (methods run: r²SCAN) used 6.7 vCPU-minutes.", "A calculation may also rest on runs that weren't added for it."]}}